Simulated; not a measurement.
{"formula": "Ca4Sb3", "space_group": "Pbam", "property": "orbital make-up of the electronic states", "method": {"name": "r²SCAN+rVV10, with Löwdin's projections of the states", "program": "our DFT code", "known_error": "In our tests on 61 crystals, our DFT code and VASP agreed within 0.05 eV on a centre and 1 point on a share nine times in ten, but another choice of orbitals often changes a share by 10 to 60% of itself, and typically moves a centre by 0.1 eV, or by 0.3 for an early metal's d and 0.7 for a metal's p."}, "notes": ["Our DFT code projects the states on free atoms' orbitals, made orthogonal by Löwdin's method, and our own script averages over energy, so counts and shares are approximate.", "A shell's centre is the mean energy of the middle 80% of its filled states, over all its element's atoms, and its marks are the means around their 10% and 90% points. Its count includes its share of the bonds, so a formally empty shell has one too.", "Energies are from the valence-band top, and states are counted down to −17 eV. A shell may have gaps between its marks, so its centre is a mean and needn't be a level. Weight in a distant band can pull a mark far out, and the centre too.", "The shares of the highest filled and the lowest empty state are means over any states that are degenerate with them. Those within 0.3 eV can differ, since a flatter band nearby can outweigh that state.", "The rest of the states lies in shells that aren't named, such as most elements' outer s, or in no orbital, as between the atoms. Most metals' empty p shells aren't projected on, so their neighbours' counts and shares take in part of that weight.", "The empty d shell of Ca is projected on for the shares, and not for the counts.", "The d shell of Ca is wide enough to take in part of the neighbours' states, so its weight in the filled states can be too high.", "These states are calculated without spin–orbit coupling, which would split Sb 5p."], "caution": "The crystal's structure or ground state is in some doubt; see the notes after the results.", "values": {"filled_shells": {"Sb 5s": {"electrons_per_atom": 1.8, "centre_eV": -8.54, "lower_mark_eV": -10.0, "upper_mark_eV": -6.9}, "Sb 5p": {"electrons_per_atom": 4.8, "centre_eV": -1.72, "lower_mark_eV": -3.3, "upper_mark_eV": -0.5}}, "shares_within_0.3_eV_of_the_valence_band_top_percent": {"Sb 5p": 70, "Ca 3d": 25, "Sb 5s": 1, "the rest": 3}, "shares_within_0.3_eV_of_the_conduction_band_bottom_percent": {"Sb 5p": 49, "Ca 3d": 38, "Sb 5s": 5, "the rest": 8}, "shares_of_the_highest_filled_state_percent": {"Sb 5p": 78, "Ca 3d": 17, "the rest": 5}, "shares_of_the_lowest_empty_state_percent": {"Sb 5p": 47, "Ca 3d": 37, "Sb 5s": 7, "the rest": 9}}, "structure": {"cell": {"a": 12.188, "b": 12.602, "c": 11.091}, "sites": [["Ca", "4e", 0, 0, 0.1895], ["Ca", "4g", 0.1006, 0.2925, 0], ["Ca", "4g", 0.2245, 0.5772, 0], ["Ca", "4h", 0.1306, 0.1483, 0.5], ["Ca", "8i", 0.0875, 0.7367, 0.2656], ["Ca", "8i", 0.1813, 0.4381, 0.3253], ["Sb", "4f", 0, 0.5, 0.1304], ["Sb", "4g", 0.1374, 0.8548, 0], ["Sb", "4h", 0.0396, 0.6082, 0.5], ["Sb", "4h", 0.1308, 0.8879, 0.5], ["Sb", "8i", 0.1677, 0.1762, 0.2332]], "relaxed_in": "r²SCAN+rVV10", "starting_structure": "a guess, made by putting other elements into another crystal's structure, and relaxing or resizing it with learned potentials"}, "ground_state": {"method": "r²SCAN+rVV10", "program": "our DFT code", "energy_above_hull_meV_per_atom": 0, "magnetic_order": "none"}, "notes_on_the_results": {"notes": ["The remaining notes are on the crystal's structure and ground state.", "In r²SCAN+rVV10, a gap as narrow as this crystal's is often half the real one, or less."]}, "run_times": {"this_property": ["Our DFT code, r²SCAN+rVV10 single point with density of states, 2 runs (56 atoms, 3×3×3 k-mesh, 5×5×5 k-mesh for the density of states): 7.9 to 12 min each on 16 vCPUs (Intel Xeon).", "Of these, the runs added for the analysis of the shells (methods run: r²SCAN+rVV10) used 2.1 vCPU-hours.", "Of these, the runs added for the analysis of the band edges (methods run: r²SCAN+rVV10) used 3.1 vCPU-hours.", "A calculation may also rest on runs that weren't added for it."]}}